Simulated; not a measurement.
{"formula": "Ba4YRe2O12", "space_group": "R-3m", "property": "orbital make-up of the electronic states", "method": {"name": "r²SCAN, with Löwdin's projections of the states", "program": "our DFT code", "known_error": "In our tests on 61 crystals, our DFT code and VASP agreed within 0.05 eV on a centre and 1 point on a share nine times in ten, but another choice of orbitals often changes a share by 10 to 60% of itself, and typically moves a centre by 0.1 eV, or by 0.3 for an early metal's d and 0.7 for a metal's p."}, "notes": ["Our DFT code projects the states on free atoms' orbitals, made orthogonal by Löwdin's method, and our own script averages over energy, so counts and shares are approximate.", "A shell's centre is the mean energy of the middle 80% of its filled states, over all its element's atoms, and its marks are the means around their 10% and 90% points. Its count includes its share of the bonds, so a formally empty shell has one too.", "What a shell has below the lowest energy that is counted, as in the 2s bands of N, O and F, is left out, so its count can be short.", "Energies are from the Fermi level, and states are counted down to −12 eV, or −17 for Ba 5p. A shell may have gaps between its marks, so its centre is a mean and needn't be a level. Weight in a distant band can pull a mark far out, and the centre too.", "Densities of states are of both spins, and are converged to about 5%, except beside narrow peaks and in dips. Those at the Fermi level are averaged over about 0.1 eV, so beside a steep edge they take in its tail.", "The rest of the states lies in shells that aren't named, such as most elements' outer s, or in no orbital, as between the atoms. Most metals' empty p shells aren't projected on, so their neighbours' counts and shares take in part of that weight.", "The empty d shell of Ba is projected on for the shares, and not for the counts.", "The d shells of Ba and Y are wide enough to take in part of the neighbours' states, so their weight in the filled states and at the Fermi level can be too high.", "These states are calculated without spin–orbit coupling, which would split Ba 5p and Re 5d.", "The remaining notes are on the crystal's structure and ground state.", "Without a U, r²SCAN can turn an insulating oxide or halide with moments into a metal.", "r²SCAN can give a metal moments that are too large, or that the real one lacks, and can choose the wrong order."], "caution": "The crystal's structure or ground state is in some doubt; see the notes after the results.", "values": {"filled_shells": {"Ba 5p": {"electrons_per_atom": 5.9, "centre_eV": -13.22, "lower_mark_eV": -13.7, "upper_mark_eV": -12.2}, "Y 4d": {"electrons_per_atom": 1.3, "centre_eV": -4.8, "lower_mark_eV": -7.4, "upper_mark_eV": -3.1}, "Re 5d": {"electrons_per_atom": 3.9, "centre_eV": -7.04, "lower_mark_eV": -7.6, "upper_mark_eV": -4.1}, "O 2p": {"electrons_per_atom": 4.9, "centre_eV": -4.6, "lower_mark_eV": -7.2, "upper_mark_eV": -3.0}}, "states_at_the_fermi_level_per_eV_per_atom": 0.28, "mean_states_per_eV_per_atom_in_ranges_from_the_fermi_level": {"−1.5 to 0 eV": 0.036, "−0.3 to 0 eV": 0.18, "0 to 0.3 eV": 0.53, "0 to 1.5 eV": 0.39}, "shares_at_the_fermi_level_percent": {"Re 5d": 54, "O 2p": 32, "Ba 5d": 7, "Y 4d": 3, "the rest": 4}, "states_at_the_fermi_level_per_eV_per_atom_of_its_element": {"Ba 5d": 0.088, "Y 4d": 0.14, "Re 5d": 1.43, "O 2p": 0.14}}, "structure": {"cell": {"a": 5.833, "c": 28.207}, "sites": [["Ba", "6c", 0, 0, 0.134], ["Ba", "6c", 0, 0, 0.2885], ["Y", "3a", 0, 0, 0], ["Re", "6c", 0, 0, 0.4219], ["O", "18h", 0.1536, 0.8464, 0.6212], ["O", "18h", 0.1562, 0.8438, 0.455]], "relaxed_in": "r²SCAN", "starting_structure": "a guess, made by putting other elements into another crystal's structure, and relaxing or resizing it with learned potentials"}, "ground_state": {"method": "r²SCAN", "program": "our DFT code", "energy_above_hull_meV_per_atom": 0, "magnetic_order": "ferromagnetic"}, "notes_on_the_results": {"notes": ["Within 1.5 eV of the Fermi level the density of states, per eV and atom and averaged over about 0.1 eV, is highest (0.79) at +0.50 eV. It stays above half of that from +0.08 to +0.78 eV. Unaveraged, it is under 0.002, as in a gap or a very light band, from about −2.64 to −0.29 eV.", "The remaining notes are on the crystal's structure and ground state.", "The Re ions lie on a symmetry axis and, by a rough count from the net moment, may have their d level partly filled. Uniform strains that split it led to no clearly lower state, but no run started from a Jahn–Teller distortion that alternates from ion to ion. So r²SCAN could have missed a gap that needs such a distortion, or an order of the orbitals or charges.", "The ground state's Fermi level lies about 0.2 eV above a gap of about 2.4 eV, with 1 electron between them for every 19 atoms.", "Spin–orbit coupling takes the ground state's density of states at the Fermi level from 0.28 to 0.33 per eV per atom."]}, "run_times": {"this_property": ["Our DFT code, r²SCAN single point with density of states, 2 runs (19 atoms, 7×7×7 k-mesh, 13×13×13 k-mesh for the density of states, spin-polarised): 2.3 to 2.4 min each on 16 vCPUs (Intel Xeon).", "Of these, the runs added for the analysis of the shells (methods run: r²SCAN) used 38 vCPU-minutes.", "Of these, the runs added for the analysis of the Fermi level (methods run: r²SCAN) used 36 vCPU-minutes.", "A calculation may also rest on runs that weren't added for it."]}}